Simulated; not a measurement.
{"formula": "PuTa4O11", "space_group": "P6_322", "property": "plasma frequency and Fermi velocity", "method": {"name": "r²SCAN+U (U = 1 eV on Pu)", "program": "The DFT code and BoltzTraP2 26.3.1", "known_error": "In our tests on 28 metals, its plasma frequencies missed the measured ones by 13% in the median and were mostly too high, most of all in the magnets Fe and FeSn, at 1.7 and 2.6 times the measured."}, "notes": ["BoltzTraP2 interpolated the bands from 641 irreducible k-points. The sums over the Fermi surface are at 300 K, without spin–orbit coupling, averaged over magnetic domains. The plasma frequency is Drude's, unscreened. All electrons are taken to have one mean free path λ, which isn't calculated. Correlations that make electrons heavier are left out.", "In reality an actinide's 5f bands are much changed by spin–orbit coupling and by correlation, which are left out, so these figures are only a rough guide wherever those bands reach the Fermi level.", "These figures depend on the U, and this method can leave a real Mott insulator metallic.", "These are the figures of the magnetic order that is given, and can change much with that order.", "The remaining notes are on the crystal's structure and ground state.", "r²SCAN+U can choose the wrong magnetic order, or give one to a crystal that really has none."], "caution": "The crystal's structure or ground state is in some doubt; see the notes after the results.", "values": {"plasma_frequency_eV": 0.81, "rms_fermi_velocity_1e5_m_per_s": 1.14, "resistivity_times_mean_free_path_1e-16_ohm_m2": 96.9, "lowest_plasma_frequency_eV": 0.51, "highest_plasma_frequency_eV": 1.21, "resistivity_times_mean_free_path_along_best_axis_1e-16_ohm_m2": 48.5, "resistivity_times_mean_free_path_along_worst_axis_1e-16_ohm_m2": 193, "spin_polarisation_of_current_percent": 99}, "structure": {"cell": {"a": 6.251, "c": 12.36}, "sites": [["Pu", "2c", "1/3", "2/3", 0.25], ["Ta", "2d", "1/3", "2/3", 0.75], ["Ta", "6g", 0.6443, 0, 0], ["O", "4f", "1/3", "2/3", 0.0356], ["O", "6g", 0.2449, 0, 0], ["O", "12i", 0.0543, 0.4318, 0.6564]], "relaxed_in": "r²SCAN+U (U = 1 eV on Pu)", "starting_structure": "a guess, made by putting other elements into another crystal's structure, and relaxing or resizing it with learned potentials"}, "ground_state": {"method": "r²SCAN+U", "program": "dft", "energy_above_hull_meV_per_atom": 9, "magnetic_order": "ferromagnetic"}, "notes_on_the_results": {"notes": ["The plasma frequency is 0.51 eV in the ab plane and 1.21 along c, with a root mean square of 0.81.", "The resistivity times λ is 193 × 10⁻¹⁶ Ω m² in the ab plane and 48.5 along c, with a harmonic mean of 96.9.", "The mean plasma frequency is 0.81 eV for the majority spin and 0.07 eV for the minority spin, which add in squares. In these sums the two spins have 0.25 and 0.01 states per eV and atom, with root-mean-square velocities of 1.15 and 0.64 × 10⁵ m/s. With one relaxation time, the current's spin polarisation is 99%, in favour of the majority spin.", "The remaining notes are on the crystal's structure and ground state.", "The ground state's moments on plutonium are the spins alone, without the orbital moments that spin–orbit coupling brings. The real moments on plutonium, and their order, may be quite different, or they may vanish.", "An order of the f orbitals strains the crystal by up to 0.5% and shifts atoms by up to 0.04 Å, which is averaged out in the structure that is given.", "The ground state's Fermi level lies about 0.2 eV above a gap of about 1.1 eV, with 2 electrons between them for every 32 atoms.", "The crystal comes out as a metal with its U, which suits insulators: a U favours moments, and an order of charges or orbitals that would open a gap can be missed."]}, "run_times": {"this_property": ["r²SCAN+U single point with band energies, 8 runs (32 atoms, 256 k-points, spin-polarised): from 11 min (bands at 101 k-points) to 19 min (bands at 320 k-points) on 16 vCPUs (Intel Xeon), summing to 1.9 h.", "BoltzTraP2, band interpolation and Boltzmann transport, 4 runs (32 atoms, 12 bands): from 3 s (240 irreducible k-points) to 6 s (641 irreducible k-points) on 4 vCPUs, summing to 18 s.", "Together these used 30 vCPU-hours."]}}